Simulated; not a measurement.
{"property": "local vibrational modes of a defect", "host": "4H-SiC", "formula": "SiC", "defect": "C on a site of Si paired with O on a site of C", "symbol": "C_Si–O_C", "charge": "+1", "space_group_of_the_host": "P6_3mc", "series": ["Local modes of C on a site of Si paired with another defect, in 4H-SiC", "Local modes of C_Si–O_C in 4H-SiC, by charge", "Local modes of C_Si–O_C(+1) across hosts"], "method": "Every value is calculated by DFT, and not measured, in the plane-wave PAW program VASP 6.6.1, and is in the meta-GGA r²SCAN unless it's under another method's name. The cell has 96 sites, on the lattice of r²SCAN in our DFT code, with one mean-value k-point, a cutoff of 500 eV and the PAW files C_GW_new, O_GW_new and Si. Its charge has a uniform background, and its forces no correction for that. Each run began with a rough one in PBEsol, from neutral atoms, whose mismatch in charge can set off a BRMIX warning there. The form and spin that it starts from were the lowest at this charge in HSE06, in a search of many sites, shapes and spins in our DFT code, on an earlier build, in which this charge is stable for some Fermi levels. That leaves out states whose carrier spreads into the host's bands. Such a search misses a lower form in about 4% of cases. r²SCAN relaxed that start, and moved each light atom (C#1 and O#2) by ±0.02 Å along three axes. The other force constants began as the perfect supercell's in r²SCAN, with guessed springs for new bonds. Those that a local mode needs were then calculated, by further moves along it, until at least 95% of it lay along calculated moves. That analysis is by our own code. To compare methods, the screened hybrid HSE06 and the GGAs PBEsol and RPBE were each set to relax the defect in that cell, and to move it there along the highest of those modes, up to three (only the highest of a degenerate set), allowing for a small change in their shape. All keep that one lattice. Each method's own would change its values. There is no dispersion term, spin–orbit coupling, temperature or zero-point expansion of the lattice.", "lab_check": "For modes of heavier atoms, r²SCAN passed a check against 45 measured lines in semiconductors, with none in an oxide. It found no mode for one. Its harmonic values of the rest were 2.0% off on average and 9% at worst, and its changes between defects in one host were 8% off, with the right sign in 269 of the 270 that were over 3%. HSE06 was about 2% off, and PBEsol and RPBE 3 to 4% too low. Over both H and heavier atoms, 45 isotope shifts were 4.6% off. Most of the measured lines were read in abstracts, reviews and tables, and no mode in a gap of the host's bands was among them.", "known_error": "In 95 defects in oxides, nitrides and other crystals with wide gaps, a cell of about twice this size changed local modes by 0.5% on average and 2.6% at most, but for one that relaxed otherwise. A 2×2×2 k-mesh changed those of about 120 defects by 0.2% on average and 3% at most. Harder PAW files at 950 eV changed 115 defects' modes by 0.5% on average and 7% at most. Moving every atom changed three defects' by at most 0.2%. A mode near a band's edge can count as local in one cell and not in another, and one can be missed if it's weakly localised, above all in a gap, or if it lies mostly on a displaced neighbour. Under 1,000 cm⁻¹ HSE06's values, which come from its forces, are now and then rough. ", "definitions": "A local mode here lies outside the perfect crystal's phonon bands (over 1% above their top, or in a gap and 2.5% clear of them), and has at least 30% of its kinetic energy on the light atoms and their neighbours. The defect's other atoms may have modes of their own, which are given apart, and only where they were calculated and lie over 2% above the bands. The point group is that of the atoms within about 3 Å of the defect, to 0.05 Å. Modes that it makes degenerate are given as one, at their mean, since the cell's shape and its k-points can split them, and can lower the point group too. Wavenumbers are harmonic unless they're called anharmonic, and are for each element's commonest isotope. Whether a mode shows in infrared absorption or Raman scattering isn't calculated. A light atom's force constants and own wavenumbers are with every other atom held, along its three principal axes, and aren't lines of a spectrum. Its quartiles are those of the wavenumbers among which its kinetic energy along that axis is shared once all atoms move. Inside the host's bands these are rough, since they rest mostly on the perfect crystal's force constants, and are no sharp lines. A small v is a vacancy.", "structure_in_r²SCAN": {"shape": "One C lies 0.51 Å from a 4-fold site of Si, with 3 C at 1.57 to 1.58 Å. One O lies 0.37 Å from a 4-fold site of C, with 3 Si at 1.83 to 1.84 Å. Those two atoms are 2.77 Å apart.", "point_group": "Cs", "atoms_Å": {"C#1": "0.000 0.000 0.000", "O#2": "-0.002 -2.605 -0.931", "C#3": "1.358 0.380 -0.696", "C#4": "-1.363 0.379 -0.696", "C#5": "-0.003 -0.398 1.529", "Si#6": "-0.003 -2.317 -2.743", "Si#7": "1.563 -3.219 -0.191", "Si#8": "-1.568 -3.219 -0.190", "C#9": "-3.030 -2.261 -0.806", "Si#10": "-0.002 1.329 2.334", "C#11": "3.024 -2.261 -0.805", "C#12": "-0.002 -0.533 -3.276", "C#13": "1.507 -3.131 1.671"}, "largest_force_left_eV/Å": 0.007}, "electrons_in_r²SCAN": {"net_spin_μB": 1, "moments_in_the_atoms'_spheres_μB": {"C#1": 0.4}, "least_gap_within_one_spin_at_the_k_point_eV": 1.69, "energies_of_other_net_spins_above_it_unrelaxed_eV": {"3 μB": 3.1}}, "top_of_the_host's_phonon_bands_in_r²SCAN": "956 cm⁻¹, from the force constants of a perfect cell of 160 sites. Those lack the long-range field of the longest longitudinal optical waves, which may lie higher, or in a gap. Without that field a gap among the optical bands can also close, and a mode in it then isn't listed.", "local_modes": [{"r²SCAN_wavenumber_cm⁻¹": 716, "degeneracy": 1, "lies": "in the gap between the host's phonon bands, from 627 to 740 cm⁻¹", "motion": "It's mostly a motion of other atoms, with under a tenth of its kinetic energy on C#1 and O#2.", "shares_of_its_kinetic_energy": {"C#5": 0.45, "C#13": 0.08, "Si#10": 0.08, "C#12": 0.03, "C#1": 0.03, "C#3": 0.03, "C#4": 0.02}, "moves_for_a_longest_of_1": {"C#1": "0.01 -0.17 -0.18", "O#2": "0.00 0.04 0.06", "C#3": "0.12 0.18 -0.11", "C#4": "-0.10 0.17 -0.11", "C#5": "-0.01 0.83 0.55", "Si#6": "0.00 0.05 -0.05", "Si#7": "0.05 -0.02 0.06", "Si#8": "-0.05 -0.02 0.05", "C#9": "0.08 0.09 -0.01", "Si#10": "0.00 -0.26 -0.07", "C#11": "-0.05 0.07 0.00", "C#12": "0.00 -0.03 0.26", "C#13": "-0.35 0.19 -0.16"}, "changes_of_bonds_with_those_moves": {"C#1–C#3": 0.15, "C#1–C#4": 0.14, "C#1–C#5": 0.46, "O#2–Si#6": 0.1}, "isotopes_in_r²SCAN": [{"change": "¹³C in place of ¹²C at C#1", "wavenumber_cm⁻¹": 715, "shift_cm⁻¹": -0.7}, {"change": "¹³C in place of ¹²C at C#5", "wavenumber_cm⁻¹": 707, "shift_cm⁻¹": -9.3}], "by_method_cm⁻¹": {"r²SCAN": 716, "HSE06": 722, "PBEsol": 707, "RPBE": 711}, "methods'_range_as_%_of_their_mean": 2.1}, {"r²SCAN_wavenumber_cm⁻¹": 705, "degeneracy": 1, "lies": "in the gap between the host's phonon bands, from 627 to 740 cm⁻¹", "motion": "It's mostly a motion of other atoms, with under a tenth of its kinetic energy on C#1 and O#2.", "shares_of_its_kinetic_energy": {"C#4": 0.21, "C#9": 0.16, "C#3": 0.13, "C#11": 0.11}, "moves_for_a_longest_of_1": {"C#1": "0.19 -0.04 0.03", "O#2": "-0.11 0.01 -0.01", "C#3": "0.10 -0.77 -0.02", "C#4": "-0.04 0.99 0.15", "C#5": "0.17 -0.13 -0.05", "Si#6": "0.06 0.03 -0.01", "Si#7": "-0.07 -0.02 0.04", "Si#8": "-0.10 0.01 -0.05", "C#9": "0.74 0.35 -0.26", "C#11": "0.62 -0.31 0.21", "C#12": "0.04 -0.03 0.14", "C#13": "-0.18 0.13 -0.02"}, "changes_of_bonds_with_those_moves": {"C#1–C#3": -0.24, "C#1–C#4": 0.39}, "by_method_cm⁻¹": {"r²SCAN": 705, "HSE06": 711, "PBEsol": 690, "RPBE": 698}, "methods'_range_as_%_of_their_mean": 3.0}, {"r²SCAN_wavenumber_cm⁻¹": 702, "degeneracy": 1, "lies": "in the gap between the host's phonon bands, from 627 to 740 cm⁻¹", "motion": "It's mostly a motion of other atoms, with under a tenth of its kinetic energy on C#1 and O#2.", "shares_of_its_kinetic_energy": {"C#3": 0.2, "C#4": 0.12, "C#12": 0.1, "C#11": 0.1, "C#5": 0.07, "C#9": 0.03}, "moves_for_a_longest_of_1": {"C#1": "-0.03 -0.24 0.13", "O#2": "0.02 0.09 -0.05", "C#3": "0.32 0.87 0.38", "C#4": "-0.35 0.59 0.35", "C#5": "-0.02 -0.56 -0.17", "Si#6": "-0.01 0.18 -0.06", "Si#7": "0.10 -0.02 -0.03", "Si#8": "-0.07 -0.03 0.00", "C#9": "0.31 0.24 -0.12", "Si#10": "0.00 0.13 0.04", "C#11": "-0.55 0.38 -0.18", "C#12": "-0.01 -0.12 0.70", "C#13": "0.23 -0.14 0.10"}, "changes_of_bonds_with_those_moves": {"C#1–C#3": 0.46, "C#1–C#4": 0.38, "C#1–C#5": -0.21, "O#2–Si#7": 0.11, "O#2–Si#8": 0.14}, "by_method_cm⁻¹": {"r²SCAN": 702, "HSE06": 709, "PBEsol": 688, "RPBE": 696}, "methods'_range_as_%_of_their_mean": 3.0}], "light_atoms_in_r²SCAN": [{"atom": "C#1", "neighbours_Å": {"C#3": 1.572, "C#4": 1.576, "C#5": 1.58}, "principal_axes": [{"axis": "-0.96 -0.10 0.26", "force_constant_eV/Å²": 27.0, "own_wavenumber_cm⁻¹": 783, "quartiles_cm⁻¹": [590, 880, 950]}, {"axis": "-0.28 0.31 -0.91", "force_constant_eV/Å²": 26.6, "own_wavenumber_cm⁻¹": 776, "quartiles_cm⁻¹": [570, 880, 940]}, {"axis": "-0.01 0.95 0.32", "force_constant_eV/Å²": 9.79, "own_wavenumber_cm⁻¹": 471, "quartiles_cm⁻¹": [420, 480, 490]}]}, {"atom": "O#2", "neighbours_Å": {"Si#6": 1.834, "Si#7": 1.837, "Si#8": 1.838}, "principal_axes": [{"axis": "-0.99 0.04 -0.11", "force_constant_eV/Å²": 15.9, "own_wavenumber_cm⁻¹": 520, "quartiles_cm⁻¹": [490, 520, 550]}, {"axis": "-0.11 -0.40 0.91", "force_constant_eV/Å²": 15.4, "own_wavenumber_cm⁻¹": 512, "quartiles_cm⁻¹": [470, 510, 540]}, {"axis": "0.01 -0.92 -0.40", "force_constant_eV/Å²": 9.69, "own_wavenumber_cm⁻¹": 406, "quartiles_cm⁻¹": [320, 390, 470]}]}], "bonds_by_method_Å": {"mean from C#1 to C#3, C#4 and C#5": {"r²SCAN": 1.576, "HSE06": 1.569, "PBEsol": 1.555, "RPBE": 1.564}, "mean from O#2 to Si#6, Si#7 and Si#8": {"r²SCAN": 1.836, "HSE06": 1.834, "PBEsol": 1.84, "RPBE": 1.845}}, "host_crystal": {"primitive_cell_Å": ["3.0779 0.0000 0.0000", "-1.5390 2.6655 0.0000", "0.0000 0.0000 10.0772"], "supercell_matrices": {"96 sites": [[4, 2, 0], [-2, 2, 0], [1, 2, 1]]}}, "run_times": ["r²SCAN relaxation, force constants and local modes, in VASP, in the small cell (96 atoms): 7,356 s on 16 vCPUs (AMD EPYC).", "HSE06 relaxation and displacements, in VASP, in the small cell (96 atoms): 4,971 s on 32 vCPUs (AMD EPYC).", "PBEsol relaxation and displacements, in VASP, in the small cell (96 atoms): 841 s on 16 vCPUs (AMD EPYC).", "RPBE relaxation and displacements, in VASP, in the small cell (96 atoms): 657 s on 16 vCPUs (AMD EPYC).", "r²SCAN single point at another spin, in VASP, in the small cell (96 atoms): 115 s on 16 vCPUs (Intel Xeon)."]}